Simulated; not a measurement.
{"formula": "Ba2Sr8Ni", "space_group": "P-1", "property": "a calculation that gave no result", "of": {"calculation": "the spins' linear response", "settings": {"transition": "Curie", "functional": "r2SCAN"}}, "method": {"name": "the spins' linear response, for the crystal as relaxed in r²SCAN", "program": "dft"}, "notes": ["The remaining notes are on the crystal's structure and ground state.", "r²SCAN can give a metal moments that are too large, or that the real one lacks, and can choose the wrong order."], "structure": {"cell": {"a": 7.54, "b": 7.523, "c": 11.542, "alpha": 71.14, "beta": 83.85, "gamma": 71.29}, "sites": [["Ba", "2i", 0.2501, 0.4495, 0.6011], ["Sr", "2i", 0.2409, 0.2374, 0.0029], ["Sr", "2i", 0.2424, 0.6638, 0.1878], ["Sr", "2i", 0.2427, 0.8529, 0.8089], ["Sr", "2i", 0.2503, 0.0559, 0.3962], ["Ni", "1a", 0, 0, 0]], "relaxed_in": "r²SCAN", "starting_structure": "a guess, made by putting other elements into another crystal's structure, and relaxing or resizing it with learned potentials"}, "ground_state": {"method": "r²SCAN", "program": "dft", "energy_above_hull_meV_per_atom": 15, "magnetic_order": "ferromagnetic"}, "notes_on_the_results": {"notes": ["The calculation in r²SCAN gave no ordering temperature. The response couldn't be completed, as happens where a moment dies on the finer mesh or the state is unstable, so there are no values."]}, "run_times": {"this_calculation": ["r²SCAN single point (11 atoms, 32 k-points, spin-polarised, light settings): 26 s on 16 vCPUs (AMD EPYC).", "r²SCAN single point with exchange couplings, stopped by an error (11 atoms, 168 k-points, spin-polarised): 42 min on 16 vCPUs (AMD EPYC).", "Together these used 11 vCPU-hours."]}}